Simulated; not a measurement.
{"material": "R-3m RbLaS₂(0001) on Fm-3m ZrO₂(111)", "family": "junctions of semiconductors and insulators", "design": {"substrate": "ZrO2 Fm-3m", "film": "RbLaS2", "fit": 1}, "method": "One abrupt interface between two stoichiometric slabs in vacuum, at 0 K, with the film strained to the substrate. Each crystal was relaxed beforehand in r²SCAN+rVV10 in VASP. The learned potential PET-MAD ranked its faces and endings, and with D3 chose the arrangement, and but for a ferromagnet set the film's thinning and inner displacements and each slab's far face, which DFT holds as they are. r²SCAN+rVV10 in our DFT code (PAW, 480 eV, dipole correction) relaxed up to 6 Å on each side of the interface, and the same atoms of each slab alone, for up to three pairs of endings. The values are those of the pair with the highest work of separation less what its two cuts cost in the potential. Band edges are those of the unstrained bulk crystals in HSE06, plus any spin–orbit shift from r²SCAN in VASP, lined up by the atoms' potentials in each slab's middle, and followed to the interface along any field there.", "check_against_measurements": {"summary": "The valence offsets were compared with published measurements on 103 pairs, whatever face was measured, and the conduction offsets on 40, many of them derived from measured gaps. They were 0.91 and 0.93 eV off (root mean square). Half of the valence offsets were within 0.38 eV, but 19 missed by over 1 eV, and the worst by 3.9 eV. Sorted afterwards, those with a face that is said to be made neutral by a partly filled plane, or with a warning of a field, did no better than predicting no change, and those with a gap of over 6 eV were about 1.2 eV off. The work and the dipole are unchecked. About a fifth of the library was added after this comparison: most of its magnets, ordered alloys and semimetals, every crystal of over 24 atoms, and those with Pr, Nd or a noble gas.", "properties": {"valence offset": {"bar": "missed, with a mean error in a change of 0.92 eV, against a bar of 0.35 and 1.76 for predicting no change", "least_change_taken_as_resolved": "0.95 eV"}, "conduction offset": {"bar": "missed, with a mean error in a change of 0.70 eV, against a bar of 0.35 and 1.42 for predicting no change", "least_change_taken_as_resolved": "0.95 eV"}}}, "known_limit": "Our DFT code often warns that a k-mesh, which is shifted off Γ, lacks the crystal's symmetry. For 107 bulk crystals with that warning, the HSE06 gaps were within 0.1 eV of VASP's. Its effect on the slabs is untested.", "warnings": ["RbLaS₂'s bare levels, and so the dipole, are those of its partly filled plane, and may be far from a real surface's.", "Nothing tests whether the two crystals would react, or whether this interface could be grown. Other faces, endings or oxygen contents can give very different values."], "caution": "Some of these results are doubtful; see the notes after them.", "substrate": {"formula": "ZrO2", "space_group": "Fm-3m", "lattice_lengths_A": [5.081, 5.081, 5.081], "face": "(111)", "cells_in_the_ending": 1, "outer_planes_before_relaxing": "O, Zr at 0.7 Å, O at 1.5 Å, O at 2.9 Å", "hse06_gap_eV": 5.0, "spin_orbit_coupling_included": true, "bare_ionisation_energy_eV": 7.88, "bare_electron_affinity_eV": 2.88}, "film": {"formula": "RbLaS2", "space_group": "R-3m", "lattice_lengths_A": [4.295, 4.295, 22.82], "face": "(0001)", "cells_in_the_ending": 2, "outer_planes_before_relaxing": "Rb, S₂ at 2.3 Å", "hse06_gap_eV": 3.43, "spin_orbit_coupling_included": true, "bare_ionisation_energy_eV": 2.5, "bare_electron_affinity_eV": -0.93}, "fit": "6 cells of RbLaS₂(0001) on 8 of ZrO₂(111), with [1-100] along [10-1], in 89.4 Å² and 240 atoms; the film is strained by −3.4% and −3.4% in the plane and +2.8% along its normal", "values": {"valence_offset_eV": 4.33, "conduction_offset_eV": 2.76, "work_of_separation_J_per_m2": 0.19, "shortest_distance_across_A": 3.03, "interface_dipole_eV": -1.05, "alignment": "staggered (type II), with the lower conduction edge in ZrO₂ and the higher valence edge in RbLaS₂"}, "standard_errors": {"valence_offset_eV": 0.2, "conduction_offset_eV": 0.2}, "definitions": {"valence_offset_eV": "The film's valence edge less the substrate's.", "conduction_offset_eV": "The film's conduction edge less the substrate's.", "work_of_separation_J_per_m2": "The energy to part the interface into two relaxed slabs, with the film still strained.", "shortest_distance_across_A": "The shortest distance between an atom of the substrate and one of the film.", "interface_dipole_eV": "How far joining raises the film's levels against the substrate's, from where a common vacuum level puts them.", "standard_errors": "Rough allowances for tied endings, a field in a slab or charge in r²SCAN's bands. They aren't statistical, and leave out the method's own error."}, "search": ["the learned potential PET-MAD, with D3's dispersion, relaxed 32 placings, and has a work of separation of 0.58 J/m² for this one", "ZrO₂ ends, before relaxing and in one cell of its face, in O, Zr at 0.7 Å, O at 1.5 Å, O at 2.9 Å", "RbLaS₂(0001) is made neutral by a partly filled outer plane, and ends, before relaxing and in 2 cells of its face, in Rb, S₂ at 2.3 Å"], "other_endings": [], "bonding": "shortest distance across 3.03 Å (Rb–O, the film's atom first); contacts within 1.17 times their covalent radii and 0.7 Å of both atoms' shortest: Rb–O 4.5 per nm² at 3.03–3.30 Å, Rb–Zr 1.1 per nm² at 3.78 Å", "structure": {"cell_A": [[7.185, 0.0, 0.0], [0.0, 12.445, 0.0], [0.0, 0.0, 60.48]], "symbols": "O Zr O O Zr O O Zr O O Zr O O Zr O O Zr O O Zr O O Zr O O Zr O O Zr O O Zr O O Zr O O Zr O O Zr O O Zr O O Zr O O Zr O O Zr O O Zr O O Zr O O Zr O O Zr O O Zr O O Zr O O Zr O O Zr O O Zr O O Zr O O Zr O O Zr O O Zr O O Zr O O Zr O O Zr O O Zr O O Zr O O Zr O O Zr O O Zr O O Zr O O Zr O O Zr O O Zr O O Zr O O Zr O O Zr O O Zr O O Zr O O Zr O O Zr O O Zr O O Zr O O Zr O O Zr O O Zr O O Zr O Rb S S La La S S Rb Rb S S La La S S Rb Rb S S La La S S Rb Rb S S La La S S Rb Rb S S La La S S Rb Rb S S La La S S Rb Rb S S La La S S Rb Rb S S La La S S Rb Rb S S La La S S Rb", "substrate_atoms": 168, "positions_from_the_learned_potential_A": [[0.0, 2.07, 7.84], [7.18, 12.44, 8.64], [1.8, 1.04, 9.38], [0.0, 12.44, 10.79], [1.79, 1.03, 11.53], [0.0, 2.07, 12.26], [1.8, 1.04, 13.73], [0.0, 2.07, 14.46], [0.0, 0.0, 15.2], [0.0, 2.07, 16.66], [0.0, 0.0, 17.4], [1.8, 1.04, 18.13], [0.0, 0.0, 19.6], [1.8, 1.04, 20.33], [0.0, 2.07, 21.06], [1.74, 1.0, 22.55], [7.16, 2.07, 23.26], [7.1, 0.08, 24.13], [7.14, 2.28, 25.52], [7.14, 0.01, 26.22], [1.68, 0.91, 27.04], [3.6, 2.07, 7.84], [3.59, 12.44, 8.64], [5.39, 1.04, 9.38], [3.59, 12.44, 10.79], [5.38, 1.03, 11.53], [3.59, 2.07, 12.26], [5.39, 1.04, 13.73], [3.59, 2.07, 14.46], [3.59, 0.0, 15.2], [3.59, 2.07, 16.66], [3.59, 0.0, 17.4], [5.39, 1.04, 18.13], [3.59, 0.0, 19.6], [5.39, 1.04, 20.33], [3.59, 2.07, 21.06], [5.39, 1.01, 22.52], [3.55, 2.06, 23.22], [3.6, 0.07, 24.04], [3.5, 2.09, 25.54], [3.51, 12.37, 26.18], [5.38, 0.99, 26.95], [1.8, 5.19, 7.84], [1.79, 3.1, 8.64], [3.59, 4.15, 9.38], [1.8, 3.11, 10.79], [3.59, 4.15, 11.53], [1.8, 5.18, 12.26], [3.59, 4.15, 13.73], [1.8, 5.19, 14.46], [1.8, 3.11, 15.2], [1.8, 5.19, 16.66], [1.8, 3.11, 17.4], [3.59, 4.15, 18.13], [1.8, 3.11, 19.6], [3.59, 4.15, 20.33], [1.8, 5.19, 21.06], [3.58, 4.2, 22.56], [1.8, 5.18, 23.21], [1.8, 3.07, 23.98], [1.81, 5.19, 25.34], [1.73, 3.25, 26.12], [3.59, 4.25, 27.01], [0.0, 8.3, 7.84], [7.18, 6.21, 8.64], [1.8, 7.26, 9.38], [0.0, 6.22, 10.79], [1.79, 7.26, 11.53], [0.0, 8.3, 12.26], [1.8, 7.26, 13.73], [0.0, 8.3, 14.46], [0.0, 6.22, 15.2], [0.0, 8.3, 16.66], [0.0, 6.22, 17.4], [1.8, 7.26, 18.13], [0.0, 6.22, 19.6], [1.8, 7.26, 20.33], [0.0, 8.3, 21.06], [1.85, 7.22, 22.54], [0.03, 8.28, 23.22], [7.17, 6.3, 24.02], [0.07, 8.32, 25.53], [0.05, 6.18, 26.17], [1.93, 7.21, 27.02], [5.39, 5.19, 7.84], [5.39, 3.1, 8.64], [0.0, 4.15, 9.38], [5.39, 3.11, 10.79], [7.18, 4.15, 11.53], [5.39, 5.18, 12.26], [7.19, 4.15, 13.73], [5.39, 5.19, 14.46], [5.39, 3.11, 15.2], [5.39, 5.19, 16.66], [5.39, 3.11, 17.4], [7.19, 4.15, 18.13], [5.39, 3.11, 19.6], [0.0, 4.15, 20.33], [5.39, 5.19, 21.06], [7.17, 4.17, 22.59], [5.39, 5.21, 23.25], [5.29, 3.03, 23.99], [5.54, 5.05, 25.47], [5.21, 3.03, 26.1], [0.35, 4.38, 27.23], [3.6, 8.3, 7.84], [3.59, 6.21, 8.64], [5.39, 7.26, 9.38], [3.59, 6.22, 10.79], [5.38, 7.26, 11.53], [3.59, 8.3, 12.26], [5.39, 7.26, 13.73], [3.59, 8.3, 14.46], [3.59, 6.22, 15.2], [3.59, 8.3, 16.66], [3.59, 6.22, 17.4], [5.39, 7.26, 18.13], [3.59, 6.22, 19.6], [5.39, 7.26, 20.33], [3.59, 8.3, 21.06], [5.38, 7.23, 22.51], [3.63, 8.29, 23.24], [3.69, 6.28, 24.12], [3.65, 8.46, 25.47], [3.65, 6.25, 26.2], [5.4, 7.22, 26.94], [1.8, 11.41, 7.84], [1.79, 9.33, 8.64], [3.59, 10.37, 9.38], [1.8, 9.33, 10.79], [3.59, 10.37, 11.53], [1.8, 11.41, 12.26], [3.59, 10.37, 13.73], [1.8, 11.41, 14.46], [1.8, 9.33, 15.2], [1.8, 11.41, 16.66], [1.8, 9.33, 17.4], [3.59, 10.37, 18.13], [1.8, 9.33, 19.6], [3.59, 10.37, 20.33], [1.8, 11.41, 21.06], [3.6, 10.39, 22.6], [1.79, 11.41, 23.22], [1.8, 9.28, 23.97], [1.77, 11.37, 25.35], [1.88, 9.38, 26.1], [3.33, 10.51, 27.16], [5.39, 11.41, 7.84], [5.39, 9.33, 8.64], [0.0, 10.37, 9.38], [5.39, 9.33, 10.79], [7.18, 10.37, 11.53], [5.39, 11.41, 12.26], [7.19, 10.37, 13.73], [5.39, 11.41, 14.46], [5.39, 9.33, 15.2], [5.39, 11.41, 16.66], [5.39, 9.33, 17.4], [7.19, 10.37, 18.13], [5.39, 9.33, 19.6], [0.0, 10.37, 20.33], [5.39, 11.41, 21.06], [0.01, 10.44, 22.57], [5.38, 11.44, 23.26], [5.48, 9.27, 23.98], [5.26, 11.29, 25.46], [5.54, 9.29, 26.1], [7.17, 10.45, 27.03], [1.7, 9.86, 52.64], [4.06, 9.87, 50.59], [0.5, 7.79, 50.63], [6.45, 9.86, 49.05], [2.89, 7.79, 48.99], [1.65, 9.87, 47.42], [5.29, 11.94, 47.42], [0.48, 7.79, 45.16], [4.07, 9.87, 45.16], [2.88, 7.79, 42.84], [6.47, 9.87, 42.84], [5.27, 11.94, 41.25], [1.68, 9.87, 41.25], [0.48, 11.94, 39.65], [4.07, 9.87, 39.65], [6.47, 9.87, 37.34], [2.88, 7.79, 37.34], [1.7, 9.86, 35.14], [5.24, 11.94, 35.14], [4.09, 9.86, 33.45], [0.47, 7.79, 33.52], [6.49, 9.88, 32.0], [2.84, 11.96, 31.98], [1.7, 9.91, 29.79], [1.7, 1.57, 52.64], [4.06, 1.57, 50.59], [0.5, 11.94, 50.63], [6.45, 1.57, 49.05], [2.89, 11.94, 48.99], [1.65, 1.57, 47.42], [5.29, 3.65, 47.42], [0.48, 11.94, 45.16], [4.07, 1.57, 45.16], [2.88, 11.94, 42.84], [6.47, 1.57, 42.84], [5.27, 3.64, 41.25], [1.68, 1.57, 41.25], [0.48, 3.65, 39.65], [4.07, 1.57, 39.65], [6.47, 1.57, 37.34], [2.88, 11.94, 37.34], [1.69, 1.58, 35.16], [5.24, 3.66, 35.14], [4.08, 1.58, 33.48], [0.46, 11.94, 33.56], [6.48, 1.57, 32.04], [2.84, 3.64, 31.97], [1.56, 1.59, 29.86], [1.7, 5.71, 52.64], [4.06, 5.72, 50.59], [0.5, 3.64, 50.63], [6.45, 5.72, 49.05], [2.89, 3.64, 48.99], [1.65, 5.72, 47.42], [5.29, 7.79, 47.42], [0.48, 3.64, 45.16], [4.07, 5.72, 45.16], [2.88, 3.64, 42.84], [6.47, 5.72, 42.84], [5.27, 7.79, 41.25], [1.68, 5.72, 41.25], [0.48, 7.79, 39.65], [4.07, 5.72, 39.65], [6.47, 5.72, 37.34], [2.88, 3.64, 37.34], [1.7, 5.73, 35.14], [5.25, 7.8, 35.12], [4.09, 5.72, 33.44], [0.47, 3.66, 33.55], [6.5, 5.72, 31.99], [2.85, 7.79, 31.93], [1.68, 5.66, 29.73]], "relaxed_positions_A": [[0.0, 2.07, 7.84], [7.18, 12.44, 8.64], [1.8, 1.04, 9.38], [0.0, 12.44, 10.79], [1.79, 1.03, 11.53], [0.0, 2.07, 12.26], [1.8, 1.04, 13.73], [0.0, 2.07, 14.46], [0.0, 0.0, 15.2], [0.0, 2.07, 16.66], [0.0, 0.0, 17.4], [1.8, 1.04, 18.13], [0.0, 0.0, 19.6], [1.8, 1.04, 20.33], [0.0, 2.07, 21.06], [1.75, 0.99, 22.53], [7.16, 2.08, 23.29], [7.12, 0.08, 24.13], [7.14, 2.28, 25.49], [7.15, -0.0, 26.23], [1.7, 0.94, 26.96], [3.6, 2.07, 7.84], [3.59, 12.44, 8.64], [5.39, 1.04, 9.38], [3.59, 12.44, 10.79], [5.38, 1.03, 11.53], [3.59, 2.07, 12.26], [5.39, 1.04, 13.73], [3.59, 2.07, 14.46], [3.59, 0.0, 15.2], [3.59, 2.07, 16.66], [3.59, 0.0, 17.4], [5.39, 1.04, 18.13], [3.59, 0.0, 19.6], [5.39, 1.04, 20.33], [3.59, 2.07, 21.06], [5.4, 1.0, 22.51], [3.56, 2.06, 23.26], [3.6, 0.08, 24.04], [3.52, 2.13, 25.52], [3.53, 12.38, 26.2], [5.37, 0.98, 26.89], [1.8, 5.19, 7.84], [1.79, 3.1, 8.64], [3.59, 4.15, 9.38], [1.8, 3.11, 10.79], [3.59, 4.15, 11.53], [1.8, 5.18, 12.26], [3.59, 4.15, 13.73], [1.8, 5.19, 14.46], [1.8, 3.11, 15.2], [1.8, 5.19, 16.66], [1.8, 3.11, 17.4], [3.59, 4.15, 18.13], [1.8, 3.11, 19.6], [3.59, 4.15, 20.33], [1.8, 5.19, 21.06], [3.58, 4.21, 22.56], [1.8, 5.19, 23.24], [1.8, 3.06, 23.97], [1.79, 5.16, 25.33], [1.73, 3.22, 26.14], [3.58, 4.26, 26.98], [0.0, 8.3, 7.84], [7.18, 6.21, 8.64], [1.8, 7.26, 9.38], [0.0, 6.22, 10.79], [1.79, 7.26, 11.53], [0.0, 8.3, 12.26], [1.8, 7.26, 13.73], [0.0, 8.3, 14.46], [0.0, 6.22, 15.2], [0.0, 8.3, 16.66], [0.0, 6.22, 17.4], [1.8, 7.26, 18.13], [0.0, 6.22, 19.6], [1.8, 7.26, 20.33], [0.0, 8.3, 21.06], [1.85, 7.21, 22.53], [0.03, 8.29, 23.26], [7.17, 6.31, 24.03], [0.05, 8.35, 25.52], [0.05, 6.17, 26.19], [1.9, 7.2, 26.96], [5.39, 5.19, 7.84], [5.39, 3.1, 8.64], [0.0, 4.15, 9.38], [5.39, 3.11, 10.79], [7.18, 4.15, 11.53], [5.39, 5.18, 12.26], [7.19, 4.15, 13.73], [5.39, 5.19, 14.46], [5.39, 3.11, 15.2], [5.39, 5.19, 16.66], [5.39, 3.11, 17.4], [7.19, 4.15, 18.13], [5.39, 3.11, 19.6], [0.0, 4.15, 20.33], [5.39, 5.19, 21.06], [7.18, 4.18, 22.59], [5.4, 5.21, 23.28], [5.3, 3.04, 23.98], [5.53, 5.05, 25.44], [5.24, 3.05, 26.13], [0.28, 4.35, 27.17], [3.6, 8.3, 7.84], [3.59, 6.21, 8.64], [5.39, 7.26, 9.38], [3.59, 6.22, 10.79], [5.38, 7.26, 11.53], [3.59, 8.3, 12.26], [5.39, 7.26, 13.73], [3.59, 8.3, 14.46], [3.59, 6.22, 15.2], [3.59, 8.3, 16.66], [3.59, 6.22, 17.4], [5.39, 7.26, 18.13], [3.59, 6.22, 19.6], [5.39, 7.26, 20.33], [3.59, 8.3, 21.06], [5.38, 7.23, 22.5], [3.62, 8.29, 23.28], [3.67, 6.28, 24.12], [3.64, 8.46, 25.46], [3.64, 6.24, 26.22], [5.4, 7.21, 26.89], [1.8, 11.41, 7.84], [1.79, 9.33, 8.64], [3.59, 10.37, 9.38], [1.8, 9.33, 10.79], [3.59, 10.37, 11.53], [1.8, 11.41, 12.26], [3.59, 10.37, 13.73], [1.8, 11.41, 14.46], [1.8, 9.33, 15.2], [1.8, 11.41, 16.66], [1.8, 9.33, 17.4], [3.59, 10.37, 18.13], [1.8, 9.33, 19.6], [3.59, 10.37, 20.33], [1.8, 11.41, 21.06], [3.6, 10.4, 22.59], [1.79, 11.42, 23.25], [1.79, 9.27, 23.96], [1.79, 11.36, 25.34], [1.87, 9.39, 26.12], [3.39, 10.5, 27.11], [5.39, 11.41, 7.84], [5.39, 9.33, 8.64], [0.0, 10.37, 9.38], [5.39, 9.33, 10.79], [7.18, 10.37, 11.53], [5.39, 11.41, 12.26], [7.19, 10.37, 13.73], [5.39, 11.41, 14.46], [5.39, 9.33, 15.2], [5.39, 11.41, 16.66], [5.39, 9.33, 17.4], [7.19, 10.37, 18.13], [5.39, 9.33, 19.6], [0.0, 10.37, 20.33], [5.39, 11.41, 21.06], [0.01, 10.44, 22.56], [5.39, 11.44, 23.28], [5.47, 9.26, 23.98], [5.28, 11.28, 25.43], [5.51, 9.3, 26.13], [7.18, 10.47, 27.0], [1.7, 9.87, 52.71], [4.06, 9.87, 50.67], [0.5, 7.8, 50.7], [6.45, 9.87, 49.13], [2.89, 7.8, 49.07], [1.66, 9.87, 47.5], [5.29, 11.95, 47.49], [0.48, 7.8, 45.23], [4.08, 9.87, 45.23], [2.88, 7.8, 42.92], [6.47, 9.87, 42.92], [5.27, 11.95, 41.32], [1.68, 9.87, 41.32], [0.48, 11.95, 39.72], [4.08, 9.87, 39.72], [6.47, 9.87, 37.41], [2.88, 7.8, 37.41], [1.71, 9.86, 35.11], [5.25, 11.94, 35.1], [4.1, 9.87, 33.45], [0.48, 7.8, 33.51], [6.5, 9.88, 31.92], [2.85, 11.96, 31.9], [1.68, 9.91, 29.87], [1.7, 1.57, 52.71], [4.06, 1.58, 50.67], [0.5, 11.94, 50.7], [6.45, 1.57, 49.13], [2.89, 11.95, 49.07], [1.66, 1.58, 47.5], [5.29, 3.65, 47.49], [0.48, 11.95, 45.23], [4.08, 1.58, 45.23], [2.88, 11.95, 42.92], [6.47, 1.58, 42.92], [5.27, 3.65, 41.32], [1.68, 1.58, 41.32], [0.48, 3.65, 39.72], [4.08, 1.58, 39.72], [6.47, 1.58, 37.41], [2.88, 11.95, 37.41], [1.7, 1.57, 35.12], [5.25, 3.66, 35.11], [4.09, 1.58, 33.49], [0.47, 11.94, 33.54], [6.48, 1.57, 31.95], [2.86, 3.65, 31.91], [1.63, 1.59, 29.93], [1.7, 5.72, 52.71], [4.06, 5.72, 50.67], [0.5, 3.65, 50.7], [6.45, 5.72, 49.13], [2.89, 3.65, 49.07], [1.66, 5.73, 47.5], [5.29, 7.8, 47.49], [0.48, 3.65, 45.23], [4.08, 5.72, 45.23], [2.88, 3.65, 42.92], [6.47, 5.72, 42.92], [5.27, 7.8, 41.32], [1.68, 5.72, 41.32], [0.48, 7.8, 39.72], [4.08, 5.72, 39.72], [6.47, 5.72, 37.41], [2.88, 3.65, 37.41], [1.71, 5.73, 35.11], [5.26, 7.8, 35.09], [4.1, 5.73, 33.45], [0.47, 3.65, 33.54], [6.5, 5.71, 31.92], [2.86, 7.8, 31.87], [1.66, 5.68, 29.85]], "largest_force_eV_per_A": 0.063}, "notes_on_the_results": {"warnings": ["In r²SCAN's narrower gaps the two crystals' bands overlap, so charge that passes between them may make the offsets too small."]}, "run_times": ["structure search with the learned potential PET-MAD and D3 (240 atoms): 603 s on 16 vCPUs (AMD EPYC).", "r²SCAN+rVV10 potentials and edges of a bulk crystal in our DFT code, 2 runs (3 to 4 atoms): 3 to 6 s each on 16 vCPUs (AMD EPYC).", "HSE06 band edges of a bulk crystal in our DFT code, 2 runs (3 to 4 atoms): 7 to 11 s each on 16 vCPUs (AMD EPYC, Intel Xeon).", "r²SCAN+rVV10 relaxation of a slab in our DFT code, 3 runs (72 to 240 atoms): 57 to 938 s each on 16 vCPUs (AMD EPYC, Intel Xeon).", "r²SCAN+rVV10 single point of a slab in our DFT code, 3 runs (72 to 240 atoms): 53 to 565 s each on 16 vCPUs (AMD EPYC)."]}